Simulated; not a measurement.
{"material": "Pnma PdSi(111) on I-4 BAsO₄(100)", "family": "metals on semiconductors and insulators", "design": {"substrate": "BAsO4", "film": "PdSi", "fit": 1}, "method": "One abrupt interface between two stoichiometric slabs in vacuum, at 0 K, with the film strained to the substrate. Indices are on the axes of each space group's standard setting. Each crystal was relaxed beforehand in r²SCAN+rVV10 in VASP. The learned potential PET-MAD ranked its faces and endings, and with D3 chose the arrangement, and but for magnetic metals and some other magnets set the film's thinning and inner displacements and each slab's far face, which DFT holds as they are. r²SCAN+rVV10 in our DFT code (PAW, 480 eV, dipole correction) relaxed up to 6 Å on each side of the interface, and the same atoms of each slab alone, for up to three pairs of endings. The values are those of the pair with the highest work of separation less the cost of its two cuts, which is the potential's less what the bare slabs gain in DFT. Band edges are those of the unstrained bulk crystals in HSE06, plus any spin–orbit shift from r²SCAN in VASP, lined up by the atoms' potentials in each slab's middle, and followed to the interface along any field there.", "check_against_measurements": {"summary": "The barriers were compared with published measurements on 249 pairs, whatever face was measured and with a pair's two barriers related by its measured gap, and were 0.45 eV off for electrons and 0.53 for holes (root mean square), with the largest misses on wide gaps. Their differences between two substrates under one metal beat predicting none, though for electrons only narrowly without the gaps of over 5 eV, but those between two metals on one substrate didn't: they were 0.44 eV off against 0.38, though 70% of those measured at 0.2 eV or more had the right sign. The works were compared with those of 62 pairs, mostly from liquid drops on ceramics or glass and then raised by 28% (the median by which the solid metals' calculated surface energies exceed their liquids' measured surface tensions), and were 0.76 J/m² too high on average, most of all on nitrides, SiC and diamond, and their differences were worse than predicting none (1.04 against 0.54 J/m²). The dipole is unchecked. Where two metals' barriers were calculated to differ by 0.65 eV or more, the measured difference was typically a third of that, so a ranking of metals is the calculation's, and may not hold in real contacts. The 25 electron barriers that were calculated at 0.6 eV or less, with 1.5 eV or more for holes, were 0.5 eV too low on average. About a fifth of the library was added after this comparison: most of its magnets, ordered alloys and semimetals, every crystal of over 24 atoms, and those with Pr, Nd or a noble gas. Eleven electron barriers with those metals, seven of them Cr's, were then 0.77 eV off, or 0.43 without Cr on BN, which was 2.2 eV too low. Three more were stopped unfinished.", "properties": {"electron barrier": {"bar": "missed, with an error in a change of substrate of 0.63 eV, against a bar of 0.40 and 1.31 for predicting no change", "least_change_taken_as_resolved": "0.65 eV"}, "hole barrier": {"bar": "missed, with an error in a change of substrate of 0.80 eV, against a bar of 0.40 and 1.71 for predicting no change", "least_change_taken_as_resolved": "0.8 eV"}}, "failed": {"a barrier's change between two metals on one substrate": "an error of 0.44 eV, against a bar of 0.40 and 0.38 for predicting no change", "work of separation": "an error in a change of 1.04 J/m², against a bar of 0.45 and 0.54 for predicting no change"}}, "known_limit": "Against measurements of liquid metals on crystals with a gap, this method's works of separation did worse than predicting no change. They are those of ideal, clean faces, and can be many times the measured ones, above all on diamond, SiC and nitrides. Our DFT code often warns that a k-mesh, which is shifted off Γ, lacks the crystal's symmetry. For 107 bulk crystals with that warning, the HSE06 gaps were within 0.1 eV of VASP's. Its effect on the slabs is untested.", "warnings": ["Nothing tests how far the two crystals would react in time, or whether this interface could be grown. Other faces, endings or oxygen contents can give very different values."], "caution": "Some of these results are doubtful; see the notes after them.", "substrate": {"formula": "BAsO4", "space_group": "I-4", "lattice_lengths_A": [4.447, 4.447, 6.805], "face": "(100)", "cells_in_the_ending": 1, "outer_planes_before_relaxing": "O, O at 0.5 Å, BAs at 1.2 Å, O₂ at 2.1 Å (the cut goes through a plane of O₃, and leaves it partly filled, with O)", "on_the_relaxed_bare_face": "each element's outermost atom lies at a depth of 0.0 Å for O, 1.1 Å for As and 1.6 Å for B", "hse06_gap_eV": 6.74, "r2scan_rvv10_gap_without_spin_orbit_coupling_eV": 5.36, "spin_orbit_coupling_included": true, "bare_ionisation_energy_eV": 11.2, "bare_electron_affinity_eV": 4.46}, "film": {"formula": "PdSi", "space_group": "Pnma", "lattice_lengths_A": [5.599, 3.411, 6.148], "face": "(111)", "cells_in_the_ending": 1, "outer_planes_before_relaxing": "Pd, PdSi at 0.9 Å, PdSi₂ at 1.2 Å, Si at 1.6 Å (the cut goes through a plane of Pd₂, and leaves it partly filled, with Pd)", "on_the_relaxed_bare_face": "each element's outermost atom lies at a depth of 0.0 Å for Pd and 0.4 Å for Si", "note": "The lattice lengths are the unstrained crystal's, and the bare levels the strained film's.", "bare_work_function_eV": 4.87}, "fit": "2 cells of PdSi(111) on 3 of BAsO₄(100), with [10-1] along [011], in 90.8 Å² and 242 atoms; the film is strained by +4.1% and −2.3% in the plane and −0.4% along its normal", "values": {"electron_barrier_eV": 1.33, "hole_barrier_eV": 5.42, "work_of_separation_J_per_m2": 1.33, "shortest_distance_across_A": 1.6, "interface_dipole_eV": -0.91}, "standard_errors": {"work_of_separation_J_per_m2": 0.16, "electron_barrier_eV": 0.11, "hole_barrier_eV": 0.11, "interface_dipole_eV": 0.1, "shortest_distance_across_A": 0.02}, "definitions": {"electron_barrier_eV": "The substrate's conduction edge less the Fermi level.", "hole_barrier_eV": "The Fermi level less the substrate's valence edge.", "work_of_separation_J_per_m2": "The energy to part the interface into two relaxed slabs, with the film still strained.", "shortest_distance_across_A": "The shortest distance between an atom of the substrate and one of the film.", "interface_dipole_eV": "How far joining raises the film's levels against the substrate's, from where a common vacuum level puts them.", "standard_errors": "Rough allowances for tied endings, a field in a slab, charge in r²SCAN's bands or a semimetal's gap on the k-mesh. They aren't statistical, and leave out the method's own error."}, "search": ["the learned potential PET-MAD, with D3's dispersion, relaxed 48 placings of 3 pairs of endings, and has a work of separation of 1.17 J/m² for this one", "BAsO₄ ends, before relaxing and in one cell of its face, in O, O at 0.5 Å, BAs at 1.2 Å, O₂ at 2.1 Å (the cut goes through a plane of O₃, and leaves it partly filled, with O)", "PdSi ends, before relaxing and in one cell of its face, in Pd, PdSi at 0.9 Å, PdSi₂ at 1.2 Å, Si at 1.6 Å (the cut goes through a plane of Pd₂, and leaves it partly filled, with Pd)"], "other_endings": ["in the same DFT with PdSi ending in PdSi, PdSi₂ at 0.4 Å, Si at 0.8 Å, Pd₂ at 1.7 Å, which ranks 0.37 J/m² behind: electron barrier 1.10 eV, hole barrier 5.64 eV, dipole −0.72 eV and work of separation 1.01 J/m², with a bare work function of 4.84 eV for PdSi and Si–O nearest across (its joined cell's furthest atom, of O, moved 1.99 Å; less sure, for a rearranged joined cell)", "in the same DFT with PdSi ending in Pd₂, PdSi at 1.2 Å, PdSi₂ at 1.5 Å, Si at 1.8 Å, which ranks 0.44 J/m² behind: electron barrier 1.11 eV, hole barrier 5.63 eV, dipole −1.03 eV and work of separation 0.93 J/m², with a bare work function of 4.54 eV for PdSi and Si–O nearest across (its joined cell's furthest atom, of O, moved 2.08 Å; less sure, for a rearranged joined cell and the start of a reaction or of mixing)", "another pair of endings ties with the first, in this ranking or in the potential's alone, so its values could have come first"], "bonding": "shortest distance across 1.60 Å (Si–O, the film's atom first); contacts within 1.17 times their covalent radii and 0.7 Å of both atoms' shortest: Si–O 4.4 per nm² at 1.60–1.79 Å, Pd–O 1.1 per nm² at 2.23 Å", "structure": {"cell_A": [[4.447, 6.805, 0.0], [-8.894, 6.805, 0.0], [0.0, 0.0, 48.0]], "symbols": "O O B As O O O O B As O O O O B As O O O O B As O O O O B As O O O O B As O O O O B As O O O O B As O O O O B As O O O O B As O O O O B As O O O O B As O O O O B As O O O O B As O O O O B As O O O O B As O O O O B As O O O O B As O O O O B As O O O O B As O O O O B As O O O O B As O O O O B As O O O O B As O O O O B As O O O O B As O O O O B As O O Pd Si Pd Si Si Pd Si Pd Pd Si Pd Si Si Pd Si Pd Pd Si Pd Si Si Pd Si Pd Pd Si Pd Si Si Pd Si Pd Pd Si Pd Si Si Pd Si Pd Pd Si Pd Si Si Pd Si Pd Pd Si Pd Si Si Pd Si Pd Pd Si Pd Si Si Pd Si Pd Pd Si Pd Si Si Pd Si Pd Pd Si Pd Si Si Pd Si Pd", "substrate_atoms": 162, "positions_from_the_learned_potential_A": [[-1.49, 10.86, 7.09], [-3.52, 12.74, 7.78], [-4.31, 6.54, 8.72], [-2.17, 11.75, 8.23], [-5.6, 6.2, 8.97], [-3.75, 7.59, 9.43], [-2.9, 11.06, 9.63], [-1.25, 9.41, 9.91], [-2.23, 10.25, 10.61], [-4.48, 8.53, 10.66], [-3.24, 9.44, 11.34], [-1.5, 11.01, 11.63], [-0.73, 7.6, 11.88], [-3.45, 12.81, 12.14], [-4.45, 6.8, 12.87], [-6.67, 5.1, 12.87], [-5.44, 6.01, 13.6], [-3.71, 7.6, 13.86], [-2.96, 11.01, 14.1], [-1.23, 9.41, 14.36], [-2.22, 10.21, 15.09], [-4.45, 8.51, 15.09], [-3.22, 9.41, 15.83], [-1.49, 11.01, 16.08], [-0.73, 7.6, 16.32], [-3.46, 12.81, 16.58], [-4.45, 6.8, 17.32], [-2.22, 11.91, 17.32], [-5.44, 6.01, 18.05], [-3.71, 7.6, 18.31], [-2.96, 11.01, 18.55], [-1.23, 9.41, 18.81], [-2.22, 10.21, 19.54], [-4.45, 8.51, 19.54], [-3.22, 9.41, 20.27], [-1.49, 11.01, 20.53], [-0.73, 7.6, 20.77], [-3.46, 12.81, 21.03], [-4.47, 6.79, 21.74], [-2.23, 11.9, 21.74], [-5.45, 5.99, 22.49], [-3.7, 7.55, 22.77], [-3.01, 11.0, 22.96], [-1.25, 9.47, 23.23], [-2.27, 10.28, 23.98], [-4.42, 8.47, 23.98], [-3.23, 9.41, 24.72], [-1.61, 11.11, 24.94], [-0.68, 7.71, 25.18], [-7.73, 6.33, 25.67], [-4.61, 6.46, 25.99], [-2.41, 11.66, 26.4], [-5.39, 5.79, 26.86], [-2.24, 10.67, 29.01], [-5.94, 10.86, 7.09], [0.92, 5.93, 7.78], [-4.31, 13.34, 8.72], [2.28, 4.95, 8.23], [3.29, 6.2, 8.97], [-8.19, 7.59, 9.43], [1.55, 4.26, 9.63], [-5.69, 9.41, 9.91], [2.21, 3.44, 10.61], [-0.03, 1.73, 10.66], [1.21, 2.64, 11.34], [-5.95, 11.01, 11.63], [-5.18, 7.6, 11.88], [0.99, 6.01, 12.14], [0.0, 0.0, 12.87], [2.22, 5.1, 12.87], [3.46, 6.01, 13.6], [-8.16, 7.6, 13.86], [1.49, 4.2, 14.1], [-5.68, 9.41, 14.36], [2.22, 3.4, 15.09], [0.0, 1.7, 15.09], [1.23, 2.6, 15.83], [-5.94, 11.01, 16.08], [-5.18, 7.6, 16.32], [0.99, 6.01, 16.58], [0.0, 0.0, 17.32], [2.22, 5.1, 17.32], [3.46, 6.01, 18.05], [-8.16, 7.6, 18.31], [1.49, 4.2, 18.55], [-5.68, 9.41, 18.81], [2.22, 3.4, 19.54], [0.0, 1.7, 19.54], [1.23, 2.6, 20.27], [-5.94, 11.01, 20.53], [-5.18, 7.6, 20.77], [0.99, 6.01, 21.03], [4.43, 6.79, 21.73], [2.22, 5.1, 21.74], [3.44, 6.0, 22.49], [-8.18, 7.59, 22.76], [1.51, 4.17, 22.98], [-5.69, 9.32, 23.29], [-6.68, 10.16, 23.95], [-0.0, 1.73, 23.94], [1.21, 2.6, 24.72], [-5.95, 10.98, 24.96], [-5.11, 7.52, 25.25], [1.18, 6.27, 25.46], [-4.56, 13.43, 25.89], [2.17, 5.04, 26.17], [3.52, 5.9, 26.81], [1.26, 4.13, 27.24], [-1.49, 4.06, 7.09], [-3.52, 5.93, 7.78], [0.14, 6.54, 8.72], [-2.17, 4.95, 8.23], [-1.15, 6.2, 8.97], [0.7, 7.59, 9.43], [-2.9, 4.26, 9.63], [-1.25, 2.6, 9.91], [-2.23, 3.44, 10.61], [-0.03, 8.53, 10.66], [-3.24, 2.64, 11.34], [-1.5, 4.21, 11.63], [-0.73, 0.8, 11.88], [-3.45, 6.01, 12.14], [0.0, 6.8, 12.87], [-2.22, 5.1, 12.87], [-0.99, 6.01, 13.6], [0.73, 7.6, 13.86], [-2.96, 4.2, 14.1], [-1.23, 2.6, 14.36], [-2.22, 3.4, 15.09], [-0.0, 8.51, 15.09], [-3.22, 2.6, 15.83], [-1.49, 4.2, 16.08], [-0.73, 0.8, 16.32], [-3.46, 6.01, 16.58], [0.0, 6.8, 17.32], [-2.22, 5.1, 17.32], [-0.99, 6.01, 18.05], [0.73, 7.6, 18.31], [-2.96, 4.2, 18.55], [-1.23, 2.6, 18.81], [-2.22, 3.4, 19.54], [0.0, 8.51, 19.54], [-3.22, 2.6, 20.27], [-1.49, 4.2, 20.53], [-0.73, 0.8, 20.77], [-3.46, 6.01, 21.03], [-0.0, 6.81, 21.73], [-2.21, 5.13, 21.74], [-0.98, 6.02, 22.5], [0.75, 7.64, 22.75], [-2.92, 4.28, 23.04], [-1.23, 2.67, 23.28], [-2.21, 3.48, 24.01], [0.03, 8.63, 23.88], [-3.22, 2.68, 24.73], [-1.47, 4.24, 25.06], [-0.76, 0.83, 25.22], [-3.26, 6.18, 25.83], [-0.08, 6.69, 25.82], [-2.11, 5.02, 26.43], [-0.78, 6.07, 26.84], [-2.27, 4.1, 27.83], [-2.37, 10.75, 40.91], [-4.5, 4.52, 40.56], [-2.67, 2.81, 40.23], [0.02, 1.7, 40.32], [-6.52, 7.86, 40.2], [2.82, 6.82, 39.98], [-4.23, 12.01, 39.89], [-6.23, 5.74, 38.97], [1.55, 3.03, 38.64], [-4.9, 10.23, 37.96], [-0.81, 1.71, 37.76], [-7.19, 7.63, 37.67], [2.19, 6.63, 37.58], [-4.22, 12.56, 37.42], [-2.36, 10.86, 37.23], [-4.3, 4.48, 36.39], [-5.45, 8.57, 36.16], [-0.77, 2.18, 35.37], [-7.79, 7.29, 35.16], [-5.27, 6.4, 35.03], [-4.81, 12.21, 34.97], [-2.29, 11.32, 34.84], [1.81, 2.82, 34.63], [-2.4, 3.24, 33.83], [3.11, 7.33, 33.62], [-7.74, 7.77, 32.75], [-5.87, 6.05, 32.58], [3.31, 5.17, 32.45], [-2.87, 10.95, 32.36], [1.84, 3.29, 32.27], [-5.19, 8.39, 32.05], [-0.57, 1.99, 31.34], [-3.84, 12.87, 31.02], [-5.87, 6.64, 30.14], [-4.01, 4.98, 30.09], [-3.65, 10.73, 29.91], [1.05, 3.61, 28.93], [1.51, 8.91, 29.73], [3.42, 7.27, 29.47], [-7.69, 8.07, 29.2], [-0.15, 3.95, 40.91], [2.17, 4.52, 40.56], [-4.89, 9.62, 40.23], [-2.2, 8.51, 40.32], [0.16, 7.86, 40.2], [-3.85, 6.82, 39.98], [-2.0, 5.2, 39.89], [0.44, 5.74, 38.97], [-0.68, 9.83, 38.64], [-2.68, 3.42, 37.96], [-3.03, 8.51, 37.76], [-0.52, 7.63, 37.67], [-4.49, 6.63, 37.58], [-1.99, 5.75, 37.42], [-0.14, 4.05, 37.23], [2.37, 4.48, 36.39], [1.22, 8.57, 36.16], [-2.99, 8.98, 35.37], [-1.12, 7.29, 35.16], [1.4, 6.4, 35.03], [-2.58, 5.4, 34.97], [-0.07, 4.51, 34.84], [-0.42, 9.62, 34.63], [-4.62, 10.03, 33.84], [-3.56, 7.32, 33.61], [-1.04, 7.72, 32.76], [0.83, 6.04, 32.55], [-3.35, 5.17, 32.42], [-0.64, 4.16, 32.33], [-0.37, 10.08, 32.23], [1.51, 8.38, 32.03], [-2.7, 8.73, 31.31], [-1.56, 6.0, 31.0], [0.86, 6.5, 30.08], [2.73, 4.94, 29.99], [-1.36, 3.99, 29.51], [-0.97, 9.8, 29.72], [-5.16, 8.96, 29.78], [-3.32, 7.24, 29.43], [-0.98, 7.62, 28.91]], "relaxed_positions_A": [[-1.49, 10.86, 7.09], [-3.52, 12.74, 7.78], [-4.31, 6.54, 8.72], [-2.17, 11.75, 8.23], [-5.6, 6.2, 8.97], [-3.75, 7.59, 9.43], [-2.9, 11.06, 9.63], [-1.25, 9.41, 9.91], [-2.23, 10.25, 10.61], [-4.48, 8.53, 10.66], [-3.24, 9.44, 11.34], [-1.5, 11.01, 11.63], [-0.73, 7.6, 11.88], [-3.45, 12.81, 12.14], [-4.45, 6.8, 12.87], [-6.67, 5.1, 12.87], [-5.44, 6.01, 13.6], [-3.71, 7.6, 13.86], [-2.96, 11.01, 14.1], [-1.23, 9.41, 14.36], [-2.22, 10.21, 15.09], [-4.45, 8.51, 15.09], [-3.22, 9.41, 15.83], [-1.49, 11.01, 16.08], [-0.73, 7.6, 16.32], [-3.46, 12.81, 16.58], [-4.45, 6.8, 17.32], [-2.22, 11.91, 17.32], [-5.44, 6.01, 18.05], [-3.71, 7.6, 18.31], [-2.96, 11.01, 18.55], [-1.23, 9.41, 18.81], [-2.22, 10.21, 19.54], [-4.45, 8.51, 19.54], [-3.22, 9.41, 20.27], [-1.49, 11.01, 20.53], [-0.73, 7.6, 20.77], [-3.46, 12.81, 21.03], [-4.46, 6.79, 21.75], [-2.23, 11.9, 21.76], [-5.45, 6.0, 22.48], [-3.73, 7.59, 22.75], [-2.99, 10.98, 22.95], [-1.27, 9.39, 23.27], [-2.25, 10.25, 24.0], [-4.45, 8.5, 23.97], [-3.27, 9.43, 24.72], [-1.59, 11.08, 24.94], [-0.76, 7.59, 25.21], [-7.73, 6.28, 25.58], [-4.6, 6.53, 25.87], [-2.36, 11.7, 26.4], [-5.37, 5.87, 26.79], [-2.26, 10.66, 29.06], [-5.94, 10.86, 7.09], [0.92, 5.93, 7.78], [-4.31, 13.34, 8.72], [2.28, 4.95, 8.23], [3.29, 6.2, 8.97], [-8.19, 7.59, 9.43], [1.55, 4.26, 9.63], [-5.69, 9.41, 9.91], [2.21, 3.44, 10.61], [-0.03, 1.73, 10.66], [1.21, 2.64, 11.34], [-5.95, 11.01, 11.63], [-5.18, 7.6, 11.88], [0.99, 6.01, 12.14], [0.0, 0.0, 12.87], [2.22, 5.1, 12.87], [3.46, 6.01, 13.6], [-8.16, 7.6, 13.86], [1.49, 4.2, 14.1], [-5.68, 9.41, 14.36], [2.22, 3.4, 15.09], [0.0, 1.7, 15.09], [1.23, 2.6, 15.83], [-5.94, 11.01, 16.08], [-5.18, 7.6, 16.32], [0.99, 6.01, 16.58], [0.0, 0.0, 17.32], [2.22, 5.1, 17.32], [3.46, 6.01, 18.05], [-8.16, 7.6, 18.31], [1.49, 4.2, 18.55], [-5.68, 9.41, 18.81], [2.22, 3.4, 19.54], [0.0, 1.7, 19.54], [1.23, 2.6, 20.27], [-5.94, 11.01, 20.53], [-5.18, 7.6, 20.77], [0.99, 6.01, 21.03], [4.44, 6.79, 21.75], [2.21, 5.1, 21.75], [3.44, 5.99, 22.48], [-8.2, 7.59, 22.76], [1.46, 4.17, 22.94], [-5.69, 9.39, 23.23], [-6.7, 10.19, 23.94], [-0.03, 1.72, 23.96], [1.2, 2.6, 24.69], [-6.0, 11.03, 24.9], [-5.22, 7.61, 25.2], [1.09, 6.19, 25.59], [-4.56, 13.38, 25.86], [2.16, 4.99, 26.23], [3.54, 5.86, 26.78], [1.49, 3.9, 27.28], [-1.49, 4.06, 7.09], [-3.52, 5.93, 7.78], [0.14, 6.54, 8.72], [-2.17, 4.95, 8.23], [-1.15, 6.2, 8.97], [0.7, 7.59, 9.43], [-2.9, 4.26, 9.63], [-1.25, 2.6, 9.91], [-2.23, 3.44, 10.61], [-0.03, 8.53, 10.66], [-3.24, 2.64, 11.34], [-1.5, 4.21, 11.63], [-0.73, 0.8, 11.88], [-3.45, 6.01, 12.14], [0.0, 6.8, 12.87], [-2.22, 5.1, 12.87], [-0.99, 6.01, 13.6], [0.73, 7.6, 13.86], [-2.96, 4.2, 14.1], [-1.23, 2.6, 14.36], [-2.22, 3.4, 15.09], [0.0, 8.51, 15.09], [-3.22, 2.6, 15.83], [-1.49, 4.2, 16.08], [-0.73, 0.8, 16.32], [-3.46, 6.01, 16.58], [0.0, 6.8, 17.32], [-2.22, 5.1, 17.32], [-0.99, 6.01, 18.05], [0.73, 7.6, 18.31], [-2.96, 4.2, 18.55], [-1.23, 2.6, 18.81], [-2.22, 3.4, 19.54], [0.0, 8.51, 19.54], [-3.22, 2.6, 20.27], [-1.49, 4.2, 20.53], [-0.73, 0.8, 20.77], [-3.46, 6.01, 21.03], [-0.01, 6.79, 21.76], [-2.24, 5.09, 21.76], [-1.0, 5.99, 22.48], [0.71, 7.59, 22.77], [-2.99, 4.2, 22.98], [-1.27, 2.62, 23.28], [-2.25, 3.46, 24.04], [-0.02, 8.52, 23.97], [-3.27, 2.61, 24.73], [-1.61, 4.26, 25.01], [-0.77, 0.81, 25.21], [-3.31, 6.27, 25.59], [-0.23, 6.51, 25.9], [-2.44, 4.88, 26.47], [-0.96, 5.88, 26.85], [-1.86, 3.7, 28.76], [-2.29, 10.73, 41.03], [-4.42, 4.5, 40.69], [-2.59, 2.79, 40.35], [0.1, 1.68, 40.45], [-6.43, 7.84, 40.32], [2.91, 6.8, 40.1], [-4.15, 11.99, 40.01], [-6.15, 5.72, 39.09], [1.63, 3.01, 38.76], [-4.82, 10.21, 38.09], [-0.72, 1.69, 37.89], [-7.1, 7.61, 37.79], [2.27, 6.61, 37.7], [-4.13, 12.54, 37.54], [-2.28, 10.84, 37.35], [-4.22, 4.46, 36.51], [-5.37, 8.55, 36.28], [-0.69, 2.16, 35.49], [-7.71, 7.27, 35.28], [-5.19, 6.38, 35.15], [-4.73, 12.19, 35.09], [-2.21, 11.3, 34.96], [1.89, 2.8, 34.75], [-2.32, 3.21, 33.94], [3.2, 7.31, 33.73], [-7.6, 7.74, 32.87], [-5.73, 6.01, 32.67], [3.39, 5.16, 32.56], [-2.73, 10.91, 32.5], [1.95, 3.25, 32.39], [-5.07, 8.35, 32.16], [-0.42, 1.95, 31.41], [-3.72, 12.84, 31.17], [-5.79, 6.63, 30.19], [-3.99, 5.0, 30.21], [-3.59, 10.72, 30.05], [1.56, 3.36, 28.99], [1.64, 8.77, 29.8], [3.5, 7.18, 29.6], [-7.61, 7.86, 29.19], [-0.07, 3.93, 41.03], [2.25, 4.5, 40.69], [-4.81, 9.6, 40.35], [-2.12, 8.49, 40.45], [0.24, 7.84, 40.32], [-3.76, 6.8, 40.1], [-1.92, 5.18, 40.01], [0.52, 5.72, 39.09], [-0.59, 9.81, 38.76], [-2.6, 3.41, 38.09], [-2.95, 8.49, 37.89], [-0.43, 7.61, 37.79], [-4.4, 6.61, 37.7], [-1.91, 5.73, 37.54], [-0.06, 4.03, 37.35], [2.45, 4.46, 36.51], [1.3, 8.55, 36.28], [-2.91, 8.96, 35.49], [-1.04, 7.27, 35.28], [1.48, 6.38, 35.15], [-2.5, 5.38, 35.09], [0.01, 4.49, 34.96], [-0.34, 9.61, 34.75], [-4.52, 10.02, 33.94], [-3.44, 7.28, 33.72], [-0.94, 7.7, 32.86], [0.93, 6.02, 32.65], [-3.22, 5.12, 32.51], [-0.55, 4.11, 32.45], [-0.27, 10.02, 32.3], [1.62, 8.35, 32.11], [-2.63, 8.72, 31.37], [-1.45, 5.97, 31.1], [0.94, 6.49, 30.15], [2.92, 4.91, 30.09], [-0.67, 3.99, 29.79], [-0.92, 9.84, 29.72], [-5.15, 8.98, 29.86], [-3.23, 7.17, 29.55], [-0.93, 7.65, 29.0]], "largest_force_eV_per_A": 0.069}, "notes_on_the_results": {"warnings": ["BAsO₄'s bare levels, and so the dipole, are those of its partly filled plane, and may be far from a real surface's. So may the line-up, where the crystals hardly bond.", "The joined cell has rearranged, moving an atom of O in BAsO₄ by 1.8 Å, and another search could end elsewhere.", "The crystals have begun to react or mix, and the values include that. These atoms have lost at least half of their shortest bonds to their own crystal, and are bonded to the other: 2 O of BAsO₄ (from As to Si)."]}, "run_times": ["structure search with the learned potential PET-MAD and D3 (242 atoms): 1,166 s on 16 vCPUs (AMD EPYC).", "r²SCAN+rVV10 potentials and edges of a bulk crystal in our DFT code (6 atoms): 5 s on 16 vCPUs (AMD EPYC).", "HSE06 band edges of a bulk crystal in our DFT code (6 atoms): 12 s on 16 vCPUs (Intel Xeon).", "r²SCAN+rVV10 relaxation of a slab in our DFT code, 7 runs (80 to 242 atoms): 68 to 1,178 s each on 16 vCPUs (AMD EPYC, Intel Xeon).", "r²SCAN+rVV10 single point of a slab in our DFT code, 3 runs (242 atoms): 289 to 381 s each on 60 vCPUs (AMD EPYC, Intel Xeon).", "r²SCAN+rVV10 single point of a slab in our DFT code, 4 runs (80 to 162 atoms): 56 to 212 s each on 16 vCPUs (AMD EPYC, Intel Xeon)."]}